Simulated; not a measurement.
{"series": "The ideal strength of 2H crystals in shear on (1 0 -1 0) along [-1 2 -1 0]", "what_changes": "the crystal", "about": "These values are gathered from the members' own records, and the series may have further members that aren't given here. A pair of members is compared in the methods that have both. The methods disagree on it if two put it in opposite orders, each by more than any stated margin, and it's otherwise too close to tell if one is within that margin. Signs are counted likewise. A percentage is null where the mean size is within the margin. Agreement between methods doesn't show that they're right.", "quantities": [{"quantity": "the peak stress, in GPa", "methods_and_checks": ["The ideal strength is the first peak of the true stress against the engineering strain, along a path that keeps the cell's periodicity and the symmetry that the load leaves. It is an upper bound for a crystal with no defects, and real ones usually fail far below it. Each functional followed its own path in VASP 6.6.1 (a patched build), but any value of HSE06's is an estimate from a single point. On the cases calculated so far, the main method missed its check against published measurements, most of them taken from abstracts or at second hand: a crystal's lowest limit in shear differed from the stress at an indenter's first pop-in by 38% (1.9 GPa) at the median of 22 crystals, and was the higher in 12, and the order was right in 83% of the pairs whose measurements differ by over 30%. "], "members": [{"member": "2H-MoS2", "note": "In r²SCAN+rVV10 the path becomes unstable at about 14.5% strain and 9.98 GPa, which is 89% of its highest stress, by a long elastic wave that runs along about (-0.7, 0, 0.7) in x, y and z and moves the atoms along (0, 1, 0). Beyond that the crystal would leave this path. It may fail there, or turn into a less symmetric form that carries more, which wasn't followed.", "r2SCAN+rVV10": 11.3, "rev-vdW-DF2": 10.4, "optB88-vdW": 10.1, "HSE06": 12.1}, {"member": "2H-WS2", "note": "In r²SCAN+rVV10 the path becomes unstable at about 13.9% strain and 11.4 GPa, which is 85% of its highest stress, by a long elastic wave that runs along about (-0.7, 0, 0.7) in x, y and z and moves the atoms along (0, -1, 0). Beyond that the crystal would leave this path. It may fail there, or turn into a less symmetric form that carries more, which wasn't followed.", "r2SCAN+rVV10": 13.4, "rev-vdW-DF2": 12.3, "optB88-vdW": 11.9, "HSE06": 14.0}, {"member": "2H-WSe2", "r2SCAN+rVV10": 10.3, "rev-vdW-DF2": 9.23, "optB88-vdW": 8.94, "HSE06": 10.6}], "agreement": {"margin": 0.2, "all methods": {"on_each_member's_sign": {"agree": 3, "disagree": 0}, "on_each_pair's_order": {"agree": 3, "disagree": 0}}, "rev-vdW-DF2 against r2SCAN+rVV10": {"on_each_member's_sign": {"agree": 3, "disagree": 0}, "on_each_pair's_order": {"agree": 3, "disagree": 0}, "mean_difference": -1.02, "mean_absolute_difference_as_percent_of_the_mean_size": 8.8, "mean_absolute_difference_in_changes_between_members_as_percent_of_their_mean_size": 6.5}, "optB88-vdW against r2SCAN+rVV10": {"on_each_member's_sign": {"agree": 3, "disagree": 0}, "on_each_pair's_order": {"agree": 3, "disagree": 0}, "mean_difference": -1.35, "mean_absolute_difference_as_percent_of_the_mean_size": 11.6, "mean_absolute_difference_in_changes_between_members_as_percent_of_their_mean_size": 9.7}, "HSE06 against r2SCAN+rVV10": {"on_each_member's_sign": {"agree": 3, "disagree": 0}, "on_each_pair's_order": {"agree": 3, "disagree": 0}, "mean_difference": 0.567, "mean_absolute_difference_as_percent_of_the_mean_size": 4.9, "mean_absolute_difference_in_changes_between_members_as_percent_of_their_mean_size": 16.1}}}, {"quantity": "the strain at the peak, in per cent", "methods_and_checks": ["The ideal strength is the first peak of the true stress against the engineering strain, along a path that keeps the cell's periodicity and the symmetry that the load leaves. It is an upper bound for a crystal with no defects, and real ones usually fail far below it. Each functional followed its own path in VASP 6.6.1 (a patched build), but any value of HSE06's is an estimate from a single point. On the cases calculated so far, the main method missed its check against published measurements, most of them taken from abstracts or at second hand: a crystal's lowest limit in shear differed from the stress at an indenter's first pop-in by 38% (1.9 GPa) at the median of 22 crystals, and was the higher in 12, and the order was right in 83% of the pairs whose measurements differ by over 30%. "], "members": [{"member": "2H-MoS2", "note": "In r²SCAN+rVV10 the path becomes unstable at about 14.5% strain and 9.98 GPa, which is 89% of its highest stress, by a long elastic wave that runs along about (-0.7, 0, 0.7) in x, y and z and moves the atoms along (0, 1, 0). Beyond that the crystal would leave this path. It may fail there, or turn into a less symmetric form that carries more, which wasn't followed.", "r2SCAN+rVV10": 21.0, "rev-vdW-DF2": 19.2, "optB88-vdW": 21.0}, {"member": "2H-WS2", "note": "In r²SCAN+rVV10 the path becomes unstable at about 13.9% strain and 11.4 GPa, which is 85% of its highest stress, by a long elastic wave that runs along about (-0.7, 0, 0.7) in x, y and z and moves the atoms along (0, -1, 0). Beyond that the crystal would leave this path. It may fail there, or turn into a less symmetric form that carries more, which wasn't followed.", "r2SCAN+rVV10": 21.0, "rev-vdW-DF2": 21.0, "optB88-vdW": 21.0}, {"member": "2H-WSe2", "r2SCAN+rVV10": 21.0, "rev-vdW-DF2": 21.0, "optB88-vdW": 21.0}], "agreement": {"margin": 2.0, "all methods": {"on_each_member's_sign": {"agree": 3, "disagree": 0}, "on_each_pair's_order": {"agree": 0, "disagree": 0, "too_close_to_tell": 3}}, "rev-vdW-DF2 against r2SCAN+rVV10": {"on_each_member's_sign": {"agree": 3, "disagree": 0}, "on_each_pair's_order": {"agree": 0, "disagree": 0, "too_close_to_tell": 3}, "mean_difference": -0.6, "mean_absolute_difference_as_percent_of_the_mean_size": 2.9, "mean_absolute_difference_in_changes_between_members_as_percent_of_their_mean_size": null}, "optB88-vdW against r2SCAN+rVV10": {"on_each_member's_sign": {"agree": 3, "disagree": 0}, "on_each_pair's_order": {"agree": 0, "disagree": 0, "too_close_to_tell": 3}, "mean_difference": 0.0, "mean_absolute_difference_as_percent_of_the_mean_size": 0.0, "mean_absolute_difference_in_changes_between_members_as_percent_of_their_mean_size": null}}}]}